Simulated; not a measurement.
{"series": "Bi clusters on bare θ-TaN(0001), ending in Ta", "what_changes": "the number of atoms", "about": "These values are gathered from the members' own records, and the series may have further members that aren't given here. A pair of members is compared in the methods that have both. The methods disagree on it if two put it in opposite orders, each by more than any stated margin, and it's otherwise too close to tell if one is within that margin. Signs are counted likewise. A percentage is null where the mean size is within the margin. Agreement between methods doesn't show that they're right.", "quantities": [{"quantity": "binding of the last atom, against a lone adatom, in eV", "methods_and_checks": ["Slab DFT in our DFT code, on the lowest flat and heaped clusters that a search with learned potentials and DFT found. Each semilocal method relaxed those, and any hybrid's or VASP's values are single points. A positive binding is a gain. One that breaks or much stretches a bond of the slab counts as reacted, and is used only where no other was found, or where most clusters react. A cluster is heaped if an atom sits on top of others, or stands over 1.2 Å above one and clearly further from the slab, so an upright one counts. Any other is called flat, and can be tilted, puckered or even three-dimensional. Either may be a saddle. This method missed our own marks against measurements. In r²SCAN+rVV10, dimers' binding on metals had a median error of 47% (0.09 eV; always guessing the measured median gives 34%), too strong in 6 of 14, with the right sign in 10 of 11 changes over 0.1 eV. Lone atoms' binding, nearly all on metals, had a median error of 26% (0.53 eV; always guessing the measured median gives 15%), too strong in 21 of 26, with the right sign in 48 of 62 changes over 0.1 eV. Whether the flat cluster of six is the lower gave the observed wetting in 50 of 59 pairs, and wrongly said 'wets' in 9 and 'does not wet' in 0, while guessing that metals alone are wetted gets 50. No nitride, silica or passivated face was among these. The search can miss a form's lowest cluster, and the slab, its mesh or a sheet's cell can be too small. A search of twice the effort from another seed, on 25 random pairs whose surface mostly stays intact, ended over 0.1 eV lower for 8 of 129 structures and as much higher for 1 (by at most 1.2 eV, or 11% of that one's binding against free atoms). It found 6 forms that the first hadn't, and missed 3. With a denser mesh (and a metal one layer thicker) or a wider sheet, the binding per atom of 12 clusters of four against free atoms moved by at most 0.09 eV (2%). Heaped less flat moved by at most 0.11 eV (10% of its mean size), but for one case whose new search missed the lowest heap, by 2.0 eV."], "members": [{"member": "2 atoms", "note": "Its own record lists doubts.", "PBEsol": -0.35, "RPBE": -0.39}, {"member": "3 atoms", "note": "Its own record lists doubts.", "PBEsol": 0.09, "RPBE": 0.01}, {"member": "4 atoms", "note": "Its own record lists doubts.", "PBEsol": -0.16, "RPBE": -0.31}]}]}